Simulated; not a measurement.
{"material": "I-42d CuBSe₂(110) on Pnma Rb₂ZnCl₄(001)", "family": "junctions of semiconductors and insulators", "design": {"substrate": "Rb2ZnCl4", "film": "CuBSe2", "fit": 1}, "method": "One abrupt interface between two stoichiometric slabs in vacuum, at 0 K, with the film strained to the substrate. Indices are on the axes of each space group's standard setting. Each crystal was relaxed beforehand in r²SCAN+rVV10 in VASP. The learned potential PET-MAD ranked its faces and endings, and with D3 chose the arrangement, and but for magnetic metals and some other magnets set the film's thinning and inner displacements and each slab's far face, which DFT holds as they are. r²SCAN+rVV10 in our DFT code (PAW, 480 eV, dipole correction) relaxed up to 6 Å on each side of the interface, and the same atoms of each slab alone, for up to three pairs of endings. The values are those of the pair with the highest work of separation less the cost of its two cuts, which is the potential's less what the bare slabs gain in DFT. Band edges are those of the unstrained bulk crystals in HSE06, plus any spin–orbit shift from r²SCAN in VASP, lined up by the atoms' potentials in each slab's middle, and followed to the interface along any field there.", "check_against_measurements": {"summary": "The valence offsets were compared with published measurements on 103 pairs, whatever face was measured, and the conduction offsets on 40, many of them derived from measured gaps. They were 0.91 and 0.93 eV off (root mean square). Half of the valence offsets were within 0.38 eV, but 19 missed by over 1 eV, and the worst by 3.9 eV. Sorted afterwards, those with a face that is said to be made neutral by a partly filled plane, or with a warning of a field, did no better than predicting no change, and those with a gap of over 6 eV were about 1.2 eV off. The work and the dipole are unchecked. About a fifth of the library was added after this comparison: most of its magnets, ordered alloys and semimetals, every crystal of over 24 atoms, and those with Pr, Nd or a noble gas.", "properties": {"valence offset": {"bar": "missed, with a mean error in a change of 0.92 eV, against a bar of 0.35 and 1.76 for predicting no change", "least_change_taken_as_resolved": "0.95 eV"}, "conduction offset": {"bar": "missed, with a mean error in a change of 0.70 eV, against a bar of 0.35 and 1.42 for predicting no change", "least_change_taken_as_resolved": "0.95 eV"}}}, "known_limit": "Our DFT code often warns that a k-mesh, which is shifted off Γ, lacks the crystal's symmetry. For 107 bulk crystals with that warning, the HSE06 gaps were within 0.1 eV of VASP's. Its effect on the slabs is untested.", "warnings": ["Only those faces of Rb₂ZnCl₄ that have small cells were tried, so it may have one of lower energy.", "Nothing tests how far the two crystals would react in time, or whether this interface could be grown. Other faces, endings or oxygen contents can give very different values."], "substrate": {"formula": "Rb2ZnCl4", "space_group": "Pnma", "lattice_lengths_A": [9.216, 7.102, 12.592], "face": "(001)", "cells_in_the_ending": 1, "outer_planes_before_relaxing": "RbCl₂, RbZnCl₂ at 1.2 Å", "on_the_relaxed_bare_face": "each element's outermost atom lies at a depth of 0.0 Å for Cl, 0.4 Å for Rb and 1.4 Å for Zn", "hse06_gap_eV": 5.96, "r2scan_rvv10_gap_without_spin_orbit_coupling_eV": 5.14, "spin_orbit_coupling_included": true, "bare_ionisation_energy_eV": 7.72, "bare_electron_affinity_eV": 1.75}, "film": {"formula": "CuBSe2", "space_group": "I-42d", "lattice_lengths_A": [5.273, 5.273, 9.643], "face": "(110)", "cells_in_the_ending": 1, "outer_planes_before_relaxing": "CuBSe, Se at 0.3 Å, CuBSe at 2.0 Å, Se at 2.2 Å", "on_the_relaxed_bare_face": "each element's outermost atom lies at a depth of 0.0 Å for Se, 1.1 Å for Cu and 1.2 Å for B", "note": "The lattice lengths are the unstrained crystal's, and the bare levels the strained film's.", "hse06_gap_eV": 2.34, "r2scan_rvv10_gap_without_spin_orbit_coupling_eV": 1.66, "spin_orbit_coupling_included": true, "bare_ionisation_energy_eV": 5.23, "bare_electron_affinity_eV": 2.89}, "fit": "2 cells of CuBSe₂(110) on 1 of Rb₂ZnCl₄(001), with [1-10] along [010], in 65.5 Å² and 122 atoms; the film is strained by −4.4% and −4.8% in the plane and +3.5% along its normal", "values": {"valence_offset_eV": 3.12, "conduction_offset_eV": -0.5, "work_of_separation_J_per_m2": 0.24, "shortest_distance_across_A": 2.5, "interface_dipole_eV": 0.64, "alignment": "straddling (type I), with the lower conduction edge in CuBSe₂ and the higher valence edge in CuBSe₂"}, "standard_errors": {}, "definitions": {"valence_offset_eV": "The film's valence edge less the substrate's.", "conduction_offset_eV": "The film's conduction edge less the substrate's.", "work_of_separation_J_per_m2": "The energy to part the interface into two relaxed slabs, with the film still strained.", "shortest_distance_across_A": "The shortest distance between an atom of the substrate and one of the film.", "interface_dipole_eV": "How far joining raises the film's levels against the substrate's, from where a common vacuum level puts them."}, "search": ["the learned potential PET-MAD, with D3's dispersion, relaxed 32 placings, and has a work of separation of 0.28 J/m² for this one", "Rb₂ZnCl₄ ends, before relaxing and in one cell of its face, in RbCl₂, RbZnCl₂ at 1.2 Å", "CuBSe₂ ends, before relaxing and in one cell of its face, in CuBSe, Se at 0.3 Å, CuBSe at 2.0 Å, Se at 2.2 Å"], "other_endings": [], "bonding": "shortest distance across 2.50 Å (Cu–Cl, the film's atom first); contacts within 1.17 times their covalent radii and 0.7 Å of both atoms' shortest: Cu–Cl 1.5 per nm² at 2.50 Å, Se–Rb 4.6 per nm² at 3.42–3.65 Å", "structure": {"cell_A": [[7.102, 0.0, 0.0], [0.0, 9.216, 0.0], [0.0, 0.0, 51.2]], "symbols": "Rb Cl Cl Cl Cl Rb Zn Zn Rb Cl Cl Cl Cl Rb Rb Cl Cl Cl Cl Rb Zn Zn Rb Cl Cl Cl Cl Rb Rb Cl Cl Cl Cl Rb Zn Zn Rb Cl Cl Cl Cl Rb Se Cu B Se Se Cu B Se Se Cu B Se Se Cu B Se Se Cu B Se Se Cu B Se Se Cu B Se Se Cu B Se Se Cu B Se Se Cu B Se Se Cu B Se Se Cu B Se Se Cu B Se Se Cu B Se Se Cu B Se Se Cu B Se Se Cu B Se Se Cu B Se Se Cu B Se Se Cu B Se", "substrate_atoms": 42, "positions_from_the_learned_potential_A": [[5.35, 4.99, 6.78], [3.61, 7.66, 6.97], [7.06, 7.68, 6.95], [5.32, 1.89, 7.6], [1.76, 4.46, 7.68], [1.78, 1.1, 7.96], [1.77, 6.72, 7.85], [5.32, 2.57, 9.75], [5.33, 8.08, 9.94], [5.31, 4.8, 10.03], [1.76, 7.49, 10.01], [3.53, 1.63, 10.77], [0.02, 1.64, 10.77], [1.78, 4.44, 11.07], [1.78, 9.06, 12.93], [3.51, 6.26, 13.19], [0.04, 6.26, 13.19], [1.78, 2.93, 14.02], [5.33, 0.18, 14.06], [5.33, 3.45, 14.12], [5.33, 7.15, 14.18], [1.78, 2.06, 16.12], [1.78, 5.77, 16.18], [1.78, 9.04, 16.25], [5.33, 6.29, 16.29], [3.59, 2.96, 17.11], [7.06, 2.96, 17.11], [5.33, 0.16, 17.37], [5.34, 4.82, 19.27], [3.63, 7.66, 19.56], [0.01, 7.67, 19.48], [5.03, 1.8, 20.49], [1.82, 4.53, 20.1], [1.8, 1.29, 19.7], [1.8, 6.75, 20.52], [5.83, 2.55, 22.51], [5.53, 8.14, 22.4], [5.64, 4.8, 22.62], [1.78, 7.29, 22.69], [4.47, 1.58, 24.1], [0.74, 1.57, 22.72], [2.41, 4.25, 23.34], [1.96, 5.53, 44.42], [0.07, 4.86, 43.3], [3.37, 5.03, 43.22], [1.58, 1.36, 43.56], [3.56, 3.47, 41.94], [1.93, 6.59, 42.28], [1.88, 2.32, 41.78], [0.16, 3.4, 41.53], [1.96, 1.15, 40.04], [3.58, 4.51, 39.81], [0.02, 4.56, 39.83], [1.64, 5.78, 39.72], [6.98, 3.43, 38.12], [1.81, 2.18, 37.93], [1.81, 6.84, 37.92], [3.74, 3.43, 37.73], [1.96, 5.73, 36.19], [0.03, 4.49, 36.0], [3.58, 4.54, 36.0], [1.66, 1.13, 35.8], [3.43, 3.43, 34.26], [1.81, 6.79, 34.07], [1.81, 2.24, 34.06], [0.18, 3.43, 33.87], [1.96, 1.12, 32.33], [3.58, 4.49, 32.13], [0.03, 4.54, 32.14], [1.66, 5.73, 31.94], [6.98, 3.42, 30.34], [1.81, 2.15, 30.21], [1.8, 6.9, 30.25], [3.73, 3.43, 30.04], [1.96, 5.74, 28.58], [0.17, 4.29, 27.98], [3.65, 4.64, 28.37], [1.79, 1.1, 28.08], [3.32, 3.66, 26.62], [5.19, 2.21, 26.31], [1.56, 2.75, 26.95], [0.11, 3.32, 25.84], [5.51, 0.92, 44.42], [3.62, 0.26, 43.3], [6.92, 0.42, 43.22], [5.13, 5.97, 43.56], [0.0, 8.08, 41.94], [5.48, 1.98, 42.28], [5.43, 6.93, 41.78], [3.71, 8.01, 41.53], [5.51, 5.76, 40.04], [0.03, 9.12, 39.81], [3.57, 9.16, 39.83], [5.19, 1.17, 39.72], [3.43, 8.04, 38.12], [5.36, 6.79, 37.93], [5.36, 2.24, 37.92], [0.18, 8.04, 37.73], [5.51, 1.12, 36.19], [3.58, 9.1, 36.0], [0.03, 9.15, 36.0], [5.21, 5.73, 35.8], [6.98, 8.04, 34.26], [5.36, 2.18, 34.07], [5.36, 6.84, 34.06], [3.74, 8.04, 33.87], [5.51, 5.73, 32.33], [0.03, 9.1, 32.13], [3.58, 9.15, 32.14], [5.21, 1.13, 31.94], [3.41, 8.12, 30.36], [5.34, 6.84, 30.28], [5.33, 2.22, 30.19], [0.17, 8.07, 30.01], [5.49, 1.1, 28.43], [3.74, 8.92, 27.56], [0.08, 9.21, 28.26], [5.34, 5.76, 28.18], [6.9, 8.21, 26.47], [1.83, 7.09, 26.72], [5.17, 7.24, 26.84], [3.75, 7.59, 25.58]], "relaxed_positions_A": [[5.35, 4.99, 6.78], [3.61, 7.66, 6.97], [7.06, 7.68, 6.95], [5.32, 1.89, 7.6], [1.76, 4.46, 7.68], [1.78, 1.1, 7.96], [1.77, 6.72, 7.85], [5.32, 2.57, 9.75], [5.33, 8.08, 9.94], [5.31, 4.8, 10.03], [1.76, 7.49, 10.01], [3.53, 1.63, 10.77], [0.02, 1.64, 10.77], [1.78, 4.44, 11.07], [1.78, 9.06, 12.93], [3.51, 6.26, 13.19], [0.04, 6.26, 13.19], [1.78, 2.93, 14.02], [5.33, 0.18, 14.06], [5.33, 3.45, 14.12], [5.33, 7.15, 14.18], [1.78, 2.06, 16.12], [1.78, 5.77, 16.18], [1.78, 9.04, 16.25], [5.33, 6.29, 16.29], [3.59, 2.96, 17.11], [7.06, 2.96, 17.11], [5.33, 0.16, 17.37], [5.35, 4.82, 19.3], [3.63, 7.65, 19.51], [0.02, 7.66, 19.44], [5.06, 1.79, 20.46], [1.83, 4.53, 20.07], [1.81, 1.28, 19.75], [1.8, 6.75, 20.5], [5.81, 2.54, 22.52], [5.55, 8.15, 22.43], [5.65, 4.79, 22.58], [1.8, 7.32, 22.65], [4.41, 1.59, 24.04], [0.72, 1.58, 22.73], [2.39, 4.26, 23.37], [1.96, 5.53, 44.43], [0.07, 4.87, 43.31], [3.37, 5.04, 43.23], [1.58, 1.37, 43.58], [3.56, 3.48, 41.95], [1.93, 6.6, 42.29], [1.88, 2.33, 41.79], [0.16, 3.4, 41.54], [1.96, 1.16, 40.06], [3.58, 4.52, 39.82], [0.02, 4.56, 39.84], [1.64, 5.78, 39.73], [6.99, 3.44, 38.13], [1.81, 2.19, 37.94], [1.81, 6.85, 37.94], [3.74, 3.43, 37.74], [1.96, 5.74, 36.2], [0.03, 4.49, 36.01], [3.59, 4.54, 36.01], [1.66, 1.13, 35.81], [3.43, 3.44, 34.27], [1.81, 6.8, 34.08], [1.81, 2.24, 34.08], [0.19, 3.43, 33.88], [1.96, 1.13, 32.34], [3.58, 4.49, 32.15], [0.03, 4.54, 32.15], [1.66, 5.74, 31.95], [6.97, 3.42, 30.35], [1.8, 2.16, 30.21], [1.79, 6.89, 30.26], [3.72, 3.43, 30.05], [1.96, 5.75, 28.58], [0.18, 4.27, 27.97], [3.66, 4.62, 28.36], [1.79, 1.08, 28.07], [3.32, 3.65, 26.61], [5.19, 2.22, 26.33], [1.54, 2.75, 26.95], [0.09, 3.32, 25.83], [5.51, 0.93, 44.43], [3.63, 0.26, 43.31], [6.92, 0.43, 43.23], [5.13, 5.97, 43.58], [0.01, 8.09, 41.95], [5.48, 1.99, 42.29], [5.43, 6.94, 41.79], [3.71, 8.01, 41.54], [5.52, 5.77, 40.06], [0.03, 9.13, 39.82], [3.57, 9.17, 39.84], [5.2, 1.17, 39.73], [3.43, 8.04, 38.13], [5.36, 6.8, 37.94], [5.36, 2.24, 37.94], [0.19, 8.04, 37.74], [5.51, 1.13, 36.2], [3.58, 9.1, 36.01], [0.03, 9.15, 36.01], [5.21, 5.74, 35.81], [6.99, 8.04, 34.27], [5.36, 2.19, 34.08], [5.36, 6.85, 34.08], [3.74, 8.04, 33.88], [5.51, 5.74, 32.34], [0.03, 9.1, 32.15], [3.59, 9.15, 32.15], [5.21, 1.13, 31.95], [3.41, 8.12, 30.36], [5.33, 6.86, 30.29], [5.33, 2.21, 30.19], [0.17, 8.08, 30.01], [5.48, 1.08, 28.43], [3.75, 8.89, 27.56], [0.09, 9.18, 28.26], [5.34, 5.75, 28.19], [6.9, 8.21, 26.46], [1.84, 7.1, 26.71], [5.17, 7.24, 26.85], [3.76, 7.59, 25.56]], "largest_force_eV_per_A": 0.077}, "notes_on_the_results": {"warnings": ["In the slab of CuBSe₂, the elements' potentials have shifted from the bulk's by amounts that differ by 0.35 eV, and their mean places its edges."]}, "run_times": ["structure search with the learned potential PET-MAD and D3 (122 atoms): 381 s on 16 vCPUs (AMD EPYC).", "r²SCAN+rVV10 potentials and edges of a bulk crystal in our DFT code, 2 runs (8 to 28 atoms): 9 to 13 s each on 16 vCPUs (AMD EPYC).", "HSE06 band edges of a bulk crystal in our DFT code (28 atoms): 16 s on 60 vCPUs (Intel Xeon).", "HSE06 band edges of a bulk crystal in our DFT code (8 atoms): 15 s on 16 vCPUs (AMD EPYC).", "r²SCAN+rVV10 relaxation of a slab in our DFT code, 3 runs (42 to 122 atoms): 49 to 224 s each on 16 vCPUs (Intel Xeon).", "r²SCAN+rVV10 single point of a slab in our DFT code, 3 runs (42 to 122 atoms): 59 to 417 s each on 16 vCPUs (Intel Xeon)."]}